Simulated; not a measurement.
{"material": "P2₁/m Ir₄Si₅(100) on F-43m InAs(110)", "family": "metals on semiconductors and insulators", "design": {"substrate": "InAs", "film": "Ir4Si5", "fit": 1}, "method": "One abrupt interface between two stoichiometric slabs in vacuum, at 0 K, with the film strained to the substrate. Indices are on the axes of each space group's standard setting. Each crystal was relaxed beforehand in r²SCAN+rVV10 in VASP. The learned potential PET-MAD ranked its faces and endings, and with D3 chose the arrangement, and but for magnetic metals and some other magnets set the film's thinning and inner displacements and each slab's far face, which DFT holds as they are. r²SCAN+rVV10 in our DFT code (PAW, 480 eV, dipole correction) relaxed up to 6 Å on each side of the interface, and the same atoms of each slab alone, for up to three pairs of endings. The values are those of the pair with the highest work of separation less the cost of its two cuts, which is the potential's less what the bare slabs gain in DFT. Band edges are those of the unstrained bulk crystals in HSE06, plus any spin–orbit shift from r²SCAN in VASP, lined up by the atoms' potentials in each slab's middle, and followed to the interface along any field there.", "check_against_measurements": {"summary": "The barriers were compared with published measurements on 249 pairs, whatever face was measured and with a pair's two barriers related by its measured gap, and were 0.45 eV off for electrons and 0.53 for holes (root mean square), with the largest misses on wide gaps. Their differences between two substrates under one metal beat predicting none, though for electrons only narrowly without the gaps of over 5 eV, but those between two metals on one substrate didn't: they were 0.44 eV off against 0.38, though 70% of those measured at 0.2 eV or more had the right sign. The works were compared with those of 62 pairs, mostly from liquid drops on ceramics or glass and then raised by 28% (the median by which the solid metals' calculated surface energies exceed their liquids' measured surface tensions), and were 0.76 J/m² too high on average, most of all on nitrides, SiC and diamond, and their differences were worse than predicting none (1.04 against 0.54 J/m²). The dipole is unchecked. Where two metals' barriers were calculated to differ by 0.65 eV or more, the measured difference was typically a third of that, so a ranking of metals is the calculation's, and may not hold in real contacts. The 25 electron barriers that were calculated at 0.6 eV or less, with 1.5 eV or more for holes, were 0.5 eV too low on average. About a fifth of the library was added after this comparison: most of its magnets, ordered alloys and semimetals, every crystal of over 24 atoms, and those with Pr, Nd or a noble gas. Eleven electron barriers with those metals, seven of them Cr's, were then 0.77 eV off, or 0.43 without Cr on BN, which was 2.2 eV too low. Three more were stopped unfinished.", "properties": {"electron barrier": {"bar": "missed, with an error in a change of substrate of 0.63 eV, against a bar of 0.40 and 1.31 for predicting no change", "least_change_taken_as_resolved": "0.65 eV"}, "hole barrier": {"bar": "missed, with an error in a change of substrate of 0.80 eV, against a bar of 0.40 and 1.71 for predicting no change", "least_change_taken_as_resolved": "0.8 eV"}}, "failed": {"a barrier's change between two metals on one substrate": "an error of 0.44 eV, against a bar of 0.40 and 0.38 for predicting no change", "work of separation": "an error in a change of 1.04 J/m², against a bar of 0.45 and 0.54 for predicting no change"}}, "known_limit": "Against measurements of liquid metals on crystals with a gap, this method's works of separation did worse than predicting no change. They are those of ideal, clean faces, and can be many times the measured ones, above all on diamond, SiC and nitrides. Our DFT code often warns that a k-mesh, which is shifted off Γ, lacks the crystal's symmetry. For 107 bulk crystals with that warning, the HSE06 gaps were within 0.1 eV of VASP's. Its effect on the slabs is untested.", "warnings": ["Nothing tests how far the two crystals would react in time, or whether this interface could be grown. Other faces, endings or oxygen contents can give very different values."], "caution": "Some of these results are doubtful; see the notes after them.", "substrate": {"formula": "InAs", "space_group": "F-43m", "lattice_lengths_A": [6.088, 6.088, 6.088], "face": "(110)", "cells_in_the_ending": 1, "outer_planes_before_relaxing": "InAs, InAs at 2.2 Å", "on_the_relaxed_bare_face": "each element's outermost atom lies at a depth of 0.0 Å for As and 0.7 Å for In", "hse06_gap_eV": 0.29, "r2scan_rvv10_gap_without_spin_orbit_coupling_eV": 0.12, "spin_orbit_coupling_included": true, "bare_ionisation_energy_eV": 5.13, "bare_electron_affinity_eV": 4.83}, "film": {"formula": "Ir4Si5", "space_group": "P2_1/m", "lattice_lengths_A": [5.893, 3.611, 12.346], "face": "(100)", "cells_in_the_ending": 1, "outer_planes_before_relaxing": "Si, IrSi at 0.8 Å, Ir at 1.4 Å, Ir₂ at 1.9 Å", "on_the_relaxed_bare_face": "each element's outermost atom lies at a depth of 0.0 Å for Si and 0.5 Å for Ir", "note": "The lattice lengths are the unstrained crystal's, and the bare levels the strained film's.", "bare_work_function_eV": 4.79}, "fit": "3 cells of Ir₄Si₅(100) on 5 of InAs(110), with [010] along [1-11], in 131.0 Å² and 218 atoms; the film is strained by +0.7% and −2.7% in the plane and +1.4% along its normal", "values": {"electron_barrier_eV": -0.25, "hole_barrier_eV": 0.55, "work_of_separation_J_per_m2": 1.33, "shortest_distance_across_A": 2.33, "interface_dipole_eV": 0.21}, "standard_errors": {"electron_barrier_eV": 0.25, "hole_barrier_eV": 0.25, "interface_dipole_eV": 0.25}, "definitions": {"electron_barrier_eV": "The substrate's conduction edge less the Fermi level.", "hole_barrier_eV": "The Fermi level less the substrate's valence edge.", "work_of_separation_J_per_m2": "The energy to part the interface into two relaxed slabs, with the film still strained.", "shortest_distance_across_A": "The shortest distance between an atom of the substrate and one of the film.", "interface_dipole_eV": "How far joining raises the film's levels against the substrate's, from where a common vacuum level puts them.", "standard_errors": "Rough allowances for tied endings, a field in a slab, charge in r²SCAN's bands or a semimetal's gap on the k-mesh. They aren't statistical, and leave out the method's own error."}, "search": ["the learned potential PET-MAD, with D3's dispersion, relaxed 32 placings, and has a work of separation of 1.33 J/m² for this one", "InAs ends, before relaxing and in one cell of its face, in InAs, InAs at 2.2 Å", "Ir₄Si₅ ends, before relaxing and in one cell of its face, in Si, IrSi at 0.8 Å, Ir at 1.4 Å, Ir₂ at 1.9 Å"], "other_endings": [], "bonding": "shortest distance across 2.33 Å (Si–As, the film's atom first); contacts within 1.17 times their covalent radii and 0.7 Å of both atoms' shortest: Si–As 3.1 per nm² at 2.33–2.59 Å, Ir–In 5.3 per nm² at 2.56–2.97 Å, Ir–As 3.8 per nm² at 2.60–2.67 Å, Si–In 1.5 per nm² at 2.80–2.91 Å", "structure": {"cell_A": [[-8.609, 6.088, 0.0], [-4.305, -12.175, 0.0], [0.0, 0.0, 48.0]], "symbols": "In As In As In As In As In As In As In As In As In As In As In As In As In As In As In As In As In As In As In As In As In As In As In As In As In As In As In As In As In As In As In As In As In As In As In As In As In As In As In As In As In As In As In As In As In As In As In As In As In As In As In As In As In As In As In As Si Ir Si Ir Ir Ir Si Si Si Si Si Si Ir Ir Ir Si Ir Si Si Ir Si Ir Ir Ir Si Si Si Si Si Si Ir Ir Ir Si Ir Si Si Ir Si Ir Ir Ir Si Si Si Si Si Si Ir Ir Ir Si Ir Si Si Ir Si Ir Ir Ir Si Si Si Si Si Si Ir Ir Ir Si Ir Si Si Ir Si Ir Ir Ir Si Si Si Si Si Si Ir Ir Ir Si Ir Si Si Ir Si Ir Ir Ir Si Si Si Si Si Si Ir Ir Ir Si Ir Si", "substrate_atoms": 110, "positions_from_the_learned_potential_A": [[-8.61, -5.65, 7.54], [-6.45, -4.37, 6.81], [-6.45, -3.05, 9.12], [-8.6, -1.53, 9.24], [-8.61, -6.07, 11.4], [-6.45, -4.53, 11.34], [-6.46, -3.04, 13.51], [-8.61, -1.52, 13.51], [-4.3, -0.0, 15.67], [-6.46, -4.57, 15.67], [-6.46, -3.04, 17.82], [-4.3, -1.52, 17.82], [-8.61, -6.09, 19.97], [-6.46, -4.57, 19.97], [-6.46, -3.04, 22.12], [-8.61, -1.52, 22.12], [-8.56, -6.11, 24.27], [-6.49, -4.5, 24.26], [-6.45, -2.72, 26.2], [-8.6, -1.28, 26.57], [-8.74, -5.94, 28.59], [-6.03, -4.69, 27.93], [-8.61, 0.43, 7.54], [-6.45, 1.72, 6.81], [-6.45, 3.03, 9.12], [-8.6, 4.55, 9.24], [-8.61, 0.02, 11.4], [-6.45, 1.55, 11.34], [-6.46, 3.04, 13.51], [-8.61, 4.57, 13.51], [-8.61, -6.09, 15.67], [-6.46, 1.52, 15.67], [-6.46, 3.04, 17.82], [-8.61, -7.61, 17.82], [-8.61, 0.0, 19.97], [-6.46, 1.52, 19.97], [-6.46, 3.04, 22.12], [-8.61, 4.57, 22.12], [-8.61, 0.02, 24.27], [-6.44, 1.54, 24.31], [-6.38, 3.09, 26.44], [-8.64, 4.39, 26.26], [-8.0, 0.58, 28.54], [-5.76, 2.13, 28.89], [-4.3, -5.65, 7.54], [-2.15, -4.37, 6.81], [-2.14, -3.05, 9.12], [-4.3, -1.53, 9.24], [-4.3, -6.07, 11.4], [-2.15, -4.53, 11.34], [-2.15, -3.04, 13.51], [-4.3, -1.52, 13.51], [-0.0, -0.0, 15.67], [-2.15, -4.57, 15.67], [-2.15, -3.04, 17.82], [-8.61, 4.57, 17.82], [-4.3, -6.09, 19.97], [-2.15, -4.57, 19.97], [-2.15, -3.04, 22.12], [-4.3, -1.52, 22.12], [-4.38, -6.04, 24.2], [-2.21, -4.61, 24.26], [-2.38, -3.01, 26.31], [-4.33, -1.27, 26.59], [-4.86, -7.15, 28.01], [-1.72, -4.13, 28.69], [-4.3, 0.43, 7.54], [-6.45, -10.45, 6.81], [-6.45, -9.14, 9.12], [-8.6, -7.62, 9.24], [-4.3, 0.02, 11.4], [-6.45, -10.62, 11.34], [-6.46, -9.13, 13.51], [-8.61, -7.61, 13.51], [-4.3, -6.09, 15.67], [-2.15, 1.52, 15.67], [-6.46, -9.13, 17.82], [-4.3, -7.61, 17.82], [-4.3, 0.0, 19.97], [-2.15, 1.52, 19.97], [-6.46, -9.13, 22.12], [-8.61, -7.61, 22.12], [-4.35, -0.03, 24.26], [-2.21, 1.44, 24.24], [-6.71, -9.51, 26.57], [-8.53, -7.53, 26.5], [-4.63, -0.35, 29.21], [-2.05, 0.8, 28.58], [-4.3, -11.74, 7.54], [-10.76, -4.37, 6.81], [-10.75, -3.05, 9.12], [-4.3, -7.62, 9.24], [-4.3, -12.15, 11.4], [-10.76, -4.53, 11.34], [-10.76, -3.04, 13.51], [-4.3, -7.61, 13.51], [-8.61, -0.0, 15.67], [-10.76, -4.57, 15.67], [-10.76, -3.04, 17.82], [-8.61, -1.52, 17.82], [0.0, 0.0, 19.97], [-10.76, -4.57, 19.97], [-10.76, -3.04, 22.12], [-4.3, -7.61, 22.12], [-12.88, -6.03, 24.27], [-10.67, -4.58, 24.33], [-10.66, -2.95, 26.44], [-4.44, -8.17, 25.79], [-9.01, 4.64, 28.8], [-11.06, -4.4, 28.76], [-3.3, 1.23, 41.19], [-8.12, -8.62, 40.69], [-4.41, -6.43, 40.58], [-5.46, 1.22, 39.84], [-4.94, -4.13, 39.62], [-6.57, -6.44, 39.71], [-6.13, -8.86, 39.34], [-4.34, 2.81, 38.6], [-6.57, -0.34, 38.47], [-4.0, 0.24, 38.23], [-3.29, -4.84, 38.21], [-5.82, -5.38, 37.66], [-5.39, -7.81, 37.3], [-7.02, -10.12, 37.19], [-5.09, -1.3, 36.69], [-7.47, -7.72, 36.12], [-3.89, -5.69, 36.13], [-3.82, 0.5, 35.68], [-4.42, -3.4, 35.36], [-4.38, 2.74, 34.79], [-5.11, -7.39, 34.9], [-6.03, 0.41, 34.21], [-5.57, -4.95, 33.9], [-7.21, -7.27, 33.77], [-6.75, -9.73, 33.31], [-4.95, 1.91, 32.65], [-4.22, -3.18, 32.77], [-4.52, -0.57, 32.49], [-3.91, -5.7, 32.54], [-6.43, -6.12, 31.85], [-6.16, -8.51, 31.3], [-3.2, 1.17, 31.28], [-2.74, -4.24, 31.15], [-8.3, -8.88, 30.27], [-4.54, -6.37, 30.42], [-4.78, -3.96, 29.76], [-6.17, 3.26, 41.19], [-10.99, -6.59, 40.69], [-7.28, -4.4, 40.58], [-8.33, 3.25, 39.84], [-7.81, -2.1, 39.62], [-9.44, -4.41, 39.71], [-9.0, -6.83, 39.34], [-7.21, 4.84, 38.6], [-9.44, 1.69, 38.47], [-6.87, 2.27, 38.23], [-6.16, -2.81, 38.21], [-8.69, -3.35, 37.66], [-8.26, -5.78, 37.3], [-9.89, -8.09, 37.19], [-7.96, 0.73, 36.69], [-10.34, -5.69, 36.12], [-6.76, -3.66, 36.13], [-6.69, 2.53, 35.68], [-7.3, -1.38, 35.32], [-7.23, 4.8, 34.89], [-7.97, -5.35, 34.93], [-8.91, 2.42, 34.31], [-8.41, -2.96, 33.84], [-10.02, -5.29, 33.69], [-9.64, -7.73, 33.3], [-7.82, 3.93, 32.85], [-7.14, -1.13, 32.72], [-7.48, 1.46, 32.47], [-6.75, -3.64, 32.43], [-9.18, -4.25, 31.71], [-8.74, -6.75, 31.26], [-6.29, 3.25, 31.29], [-5.62, -2.11, 31.08], [-10.93, -6.56, 30.41], [-7.2, -4.43, 30.27], [-7.78, -2.07, 29.83], [-0.43, -0.8, 41.19], [-5.25, -10.65, 40.69], [-10.15, -2.37, 40.58], [-2.59, -0.81, 39.84], [-10.68, -0.07, 39.62], [-3.7, -8.47, 39.71], [-11.87, -4.8, 39.34], [-1.47, 0.78, 38.6], [-3.7, -2.37, 38.47], [-1.13, -1.79, 38.23], [-9.03, -0.78, 38.21], [-2.95, -7.41, 37.66], [-11.13, -3.75, 37.3], [-12.76, -6.06, 37.19], [-2.22, -3.33, 36.69], [-4.61, -9.75, 36.12], [-9.63, -1.63, 36.13], [-0.95, -1.53, 35.68], [-10.18, 0.62, 35.38], [-1.51, 0.74, 34.85], [-10.83, -3.35, 34.88], [-3.14, -1.63, 34.26], [-2.68, -7.05, 33.88], [-4.33, -9.31, 33.7], [-12.45, -5.63, 33.37], [-2.02, -0.14, 32.76], [-10.01, 0.85, 32.86], [-1.64, -2.61, 32.45], [-9.72, -1.75, 32.43], [-3.65, -8.22, 31.64], [-11.7, -4.51, 31.3], [-0.29, -0.81, 31.37], [-8.68, -0.13, 31.18], [-5.21, -10.41, 30.36], [-10.09, -2.49, 30.24], [-2.27, -6.34, 29.69]], "relaxed_positions_A": [[-8.61, -5.65, 7.54], [-6.45, -4.37, 6.81], [-6.45, -3.05, 9.12], [-8.6, -1.53, 9.24], [-8.61, -6.07, 11.4], [-6.45, -4.53, 11.34], [-6.46, -3.04, 13.51], [-8.61, -1.52, 13.51], [-4.3, 0.0, 15.67], [-6.46, -4.57, 15.67], [-6.46, -3.04, 17.82], [-4.3, -1.52, 17.82], [-8.61, -6.09, 19.97], [-6.46, -4.57, 19.97], [-6.46, -3.04, 22.12], [-8.61, -1.52, 22.12], [-8.58, -6.12, 24.29], [-6.49, -4.52, 24.25], [-6.47, -2.72, 26.18], [-8.63, -1.29, 26.45], [-8.83, -5.87, 28.61], [-6.19, -4.64, 27.92], [-8.61, 0.43, 7.54], [-6.45, 1.72, 6.81], [-6.45, 3.03, 9.12], [-8.6, 4.55, 9.24], [-8.61, 0.02, 11.4], [-6.45, 1.55, 11.34], [-6.46, 3.04, 13.51], [-8.61, 4.57, 13.51], [-8.61, -6.09, 15.67], [-6.46, 1.52, 15.67], [-6.46, 3.04, 17.82], [-8.61, -7.61, 17.82], [-8.61, 0.0, 19.97], [-6.46, 1.52, 19.97], [-6.46, 3.04, 22.12], [-8.61, 4.57, 22.12], [-8.62, 0.07, 24.22], [-6.42, 1.53, 24.3], [-6.35, 3.03, 26.5], [-8.63, 4.31, 26.27], [-7.93, 0.45, 28.44], [-5.73, 2.09, 28.99], [-4.3, -5.65, 7.54], [-2.15, -4.37, 6.81], [-2.14, -3.05, 9.12], [-4.3, -1.53, 9.24], [-4.3, -6.07, 11.4], [-2.15, -4.53, 11.34], [-2.15, -3.04, 13.51], [-4.3, -1.52, 13.51], [0.0, 0.0, 15.67], [-2.15, -4.57, 15.67], [-2.15, -3.04, 17.82], [-8.61, 4.57, 17.82], [-4.3, -6.09, 19.97], [-2.15, -4.57, 19.97], [-2.15, -3.04, 22.12], [-4.3, -1.52, 22.12], [-4.38, -6.06, 24.22], [-2.23, -4.59, 24.26], [-2.37, -3.11, 26.43], [-4.32, -1.32, 26.6], [-4.94, -7.03, 28.01], [-1.58, -4.14, 28.82], [-4.3, 0.43, 7.54], [-6.45, -10.45, 6.81], [-6.45, -9.14, 9.12], [-8.6, -7.62, 9.24], [-4.3, 0.02, 11.4], [-6.45, -10.62, 11.34], [-6.46, -9.13, 13.51], [-8.61, -7.61, 13.51], [-4.3, -6.09, 15.67], [-2.15, 1.52, 15.67], [-6.46, -9.13, 17.82], [-4.3, -7.61, 17.82], [-4.3, 0.0, 19.97], [-2.15, 1.52, 19.97], [-6.46, -9.13, 22.12], [-8.61, -7.61, 22.12], [-4.32, -0.05, 24.28], [-2.2, 1.46, 24.25], [-6.72, -9.56, 26.63], [-8.54, -7.54, 26.52], [-4.58, -0.4, 29.26], [-2.05, 0.72, 28.61], [-4.3, -11.74, 7.54], [-10.76, -4.37, 6.81], [-10.75, -3.05, 9.12], [-4.3, -7.62, 9.24], [-4.3, -12.15, 11.4], [-10.76, -4.53, 11.34], [-10.76, -3.04, 13.51], [-4.3, -7.61, 13.51], [-8.61, 0.0, 15.67], [-10.76, -4.57, 15.67], [-10.76, -3.04, 17.82], [-8.61, -1.52, 17.82], [0.0, 0.0, 19.97], [-10.76, -4.57, 19.97], [-10.76, -3.04, 22.12], [-4.3, -7.61, 22.12], [-12.89, -6.07, 24.32], [-10.7, -4.58, 24.33], [-10.68, -2.95, 26.46], [-4.46, -8.16, 25.83], [-8.98, 4.62, 28.83], [-11.14, -4.32, 28.81], [-3.29, 1.27, 41.24], [-8.1, -8.58, 40.75], [-4.4, -6.39, 40.63], [-5.45, 1.25, 39.9], [-4.93, -4.09, 39.68], [-6.56, -6.4, 39.77], [-6.12, -8.82, 39.4], [-4.32, 2.85, 38.66], [-6.55, -0.3, 38.53], [-3.99, 0.27, 38.29], [-3.27, -4.8, 38.26], [-5.81, -5.34, 37.72], [-5.37, -7.77, 37.36], [-7.01, -10.08, 37.24], [-5.08, -1.26, 36.74], [-7.46, -7.68, 36.18], [-3.87, -5.65, 36.19], [-3.8, 0.54, 35.74], [-4.42, -3.37, 35.43], [-4.36, 2.78, 34.86], [-5.1, -7.36, 34.94], [-6.02, 0.42, 34.29], [-5.56, -4.93, 33.93], [-7.21, -7.24, 33.8], [-6.73, -9.66, 33.35], [-4.94, 1.92, 32.75], [-4.21, -3.18, 32.87], [-4.51, -0.55, 32.56], [-3.92, -5.69, 32.56], [-6.42, -6.11, 31.86], [-6.12, -8.53, 31.31], [-3.25, 1.21, 31.37], [-2.8, -4.16, 31.19], [-8.17, -8.75, 30.18], [-4.51, -6.39, 30.46], [-4.86, -4.04, 29.76], [-6.16, 3.3, 41.24], [-10.97, -6.56, 40.75], [-7.27, -4.36, 40.63], [-8.32, 3.28, 39.9], [-7.8, -2.06, 39.68], [-9.43, -4.37, 39.77], [-8.99, -6.8, 39.4], [-7.19, 4.88, 38.66], [-9.42, 1.73, 38.53], [-6.86, 2.3, 38.29], [-6.14, -2.77, 38.26], [-8.68, -3.31, 37.72], [-8.24, -5.74, 37.36], [-9.88, -8.05, 37.24], [-7.95, 0.77, 36.74], [-10.33, -5.65, 36.18], [-6.74, -3.62, 36.19], [-6.67, 2.57, 35.74], [-7.29, -1.35, 35.38], [-7.21, 4.84, 34.91], [-7.96, -5.32, 34.98], [-8.92, 2.48, 34.35], [-8.4, -2.89, 33.86], [-10.02, -5.24, 33.76], [-9.62, -7.71, 33.34], [-7.81, 3.96, 32.85], [-7.11, -1.09, 32.74], [-7.46, 1.49, 32.58], [-6.75, -3.63, 32.49], [-9.2, -4.21, 31.79], [-8.76, -6.74, 31.26], [-6.23, 3.21, 31.35], [-5.54, -2.15, 31.13], [-10.96, -6.57, 30.48], [-7.28, -4.37, 30.34], [-7.68, -1.92, 29.92], [-0.42, -0.76, 41.24], [-5.23, -10.61, 40.75], [-10.14, -2.33, 40.63], [-2.58, -0.77, 39.9], [-10.67, -0.03, 39.68], [-3.69, -8.43, 39.77], [-11.86, -4.77, 39.4], [-1.46, 0.82, 38.66], [-3.68, -2.33, 38.53], [-1.12, -1.75, 38.29], [-9.01, -0.74, 38.26], [-2.94, -7.37, 37.72], [-11.11, -3.71, 37.36], [-12.75, -6.02, 37.24], [-2.21, -3.29, 36.74], [-4.59, -9.71, 36.18], [-9.61, -1.59, 36.19], [-0.93, -1.49, 35.74], [-10.17, 0.66, 35.43], [-1.5, 0.79, 34.88], [-10.81, -3.3, 34.94], [-3.12, -1.61, 34.32], [-2.64, -7.0, 33.89], [-4.29, -9.28, 33.76], [-12.45, -5.61, 33.41], [-2.03, -0.1, 32.79], [-10.02, 0.91, 32.9], [-1.65, -2.56, 32.49], [-9.68, -1.68, 32.43], [-3.57, -8.21, 31.71], [-11.69, -4.5, 31.37], [-0.32, -0.76, 31.4], [-8.66, -0.02, 31.21], [-5.23, -10.45, 30.39], [-10.04, -2.47, 30.25], [-2.31, -6.41, 29.66]], "largest_force_eV_per_A": 0.065}, "notes_on_the_results": {"warnings": ["r²SCAN all but closes InAs's gap, so its edges are less sure.", "The Fermi level has reached r²SCAN's own conduction band, whose carriers hold it back, so the barriers are less sure. The edges are read just behind the relaxed atoms.", "A negative barrier's size isn't reliable, since the edges were corrected after the charge had settled, and the k-mesh misses the band's extremum. It means that there is little or no barrier, and that the other is about the gap.", "The joined cell has rearranged, moving an atom of In in InAs by 1.5 Å, and another search could end elsewhere."]}, "run_times": ["structure search with the learned potential PET-MAD and D3 (218 atoms): 431 s on 16 vCPUs (Intel Xeon).", "r²SCAN+rVV10 potentials and edges of a bulk crystal in our DFT code (2 atoms): 4 s on 16 vCPUs (AMD EPYC).", "HSE06 band edges of a bulk crystal in our DFT code (2 atoms): 6 s on 16 vCPUs (AMD EPYC).", "r²SCAN+rVV10 relaxation of a slab in our DFT code, 3 runs (108 to 218 atoms): 258 to 1,837 s each on 16 vCPUs (AMD EPYC, Intel Xeon).", "r²SCAN+rVV10 single point of a slab in our DFT code (218 atoms): 716 s on 60 vCPUs (Intel Xeon).", "r²SCAN+rVV10 single point of a slab in our DFT code, 2 runs (108 to 110 atoms): 127 to 308 s each on 16 vCPUs (AMD EPYC)."]}